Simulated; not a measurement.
{"property": "ideal tensile strength", "host": "GaN", "host_structure": "zinc-blende", "load": "tension along [1 0 0]", "series": ["Ideal strengths of zinc-blende GaN", "The ideal strength of zinc-blende crystals in tension along [1 0 0]"], "definition": "The crystal is stretched along [1 0 0], which is z, with its atoms and the other five stresses relaxed. The x axis is along [0 1 0]. The ideal strength is the first peak of the true stress against the engineering strain, along a path that keeps the cell's periodicity and the symmetry that the load leaves. It is an upper bound for a crystal with no defects, and real ones usually fail far below it.", "method": "r²SCAN, PBEsol and RPBE each relaxed the crystal and followed its own path, in VASP 6.6.1 (a patched build), in a cell of 2 atoms with 10,648 k-points and Gaussian smearing of 0.1 eV. All values are from plane waves to 600 eV and the PAW datasets Ga_h and N_GW_new. Stresses were corrected for the basis's Pulay stress. An optimiser of ours relaxed whatever the load's symmetry leaves free, until what was left should change the stress by about 1% or 0.02 GPa, though a point, even the peak, can be some 6% high where the crystal is about to give way. The highest point was then nudged, within that symmetry, and relaxed again more tightly. A fall of under 2% or 0.03 GPa isn't counted as a peak. The peak is the highest calculated point, so its strain can be off by half a step, and its stress can be about 2% low. HSE06 is a single point at r²SCAN's peak, on 216 k-points. Its stress is the slope of its energy along that path, with r²SCAN's change to the finer mesh added, so it only estimates its own peak. The runs had no spin, and at the highest stress a start from parallel moments found no lower state. r²SCAN's path was tested near its highest stress, and further back if it was unstable there. The test took the phonons by finite displacements (Phonopy), at the 16 wavevectors of a supercell of 32 atoms with 108 k-points, and long waves in every direction from the elastic constants under that stress. It misses instabilities at other wavevectors, and any that has healed by that strain. Wavevectors are in the conventional cell's reciprocal vectors. Gaps are those on the k-mesh. There is no spin–orbit coupling, zero-point motion or temperature.", "known_errors": "On the cases calculated so far, the main method missed its check against published measurements, most of them taken from abstracts or at second hand: the limit in tension should be at least the strength of the best whiskers, nanowires and sheets, and was 2.4 times that at the median of 31 axes. But it was over 10% below in 5, mostly fcc metals along [1 1 0], whose measurements are themselves doubtful. Over all, the order was right in 84% of the pairs whose measurements differ by over 30%. In a sample of cases, a finer k-mesh with less smearing moved most peaks by under 1%, but several metals' by up to 7%. Where a curve pauses, the mesh can also decide whether that pause counts as the first peak, and so change the value severalfold. Single points in a second code, our DFT code, on the same structures gave most peak stresses within 2%, and all over 1 GPa within 6%. Where PBEsol's peak was estimated in the same way as HSE06's, as a test, it missed that functional's own by 1% at the median, but by over 10% in a few cases.", "peak_stress_GPa": {"r2SCAN": 76.0, "PBEsol": 70.2, "RPBE": 59.9, "HSE06": 82.5}, "agreement": "The methods span 22.6 GPa, or 31% of their mean size.", "strain_at_the_peak_percent": {"r2SCAN": 42.5, "PBEsol": 40.0, "RPBE": 40.0}, "how_the_path_ends": {"r2SCAN, PBEsol and RPBE": "The stress passes through a smooth peak."}, "earlier_instability": "In r²SCAN the path becomes unstable at about 32.8% strain and 70.5 GPa, which is 93% of its highest stress, by a soft phonon at q = (0, 1, 0). Beyond that the crystal would leave this path. It may fail there, or turn into a less symmetric form that carries more, which wasn't followed.", "peak_stress_over_modulus_under_this_load_r2SCAN": 0.427, "unstrained_crystal": {"space_group": "F-43m (216)", "conventional_cell_to_which_the_indices_refer": {"r2SCAN": {"a_ang": 4.504}, "PBEsol": {"a_ang": 4.502}, "RPBE": {"a_ang": 4.586}}, "modulus_under_this_load_from_the_elastic_constants_r2SCAN_GPa": 178, "the_same_from_a_parabola_through_the_path's_first_three_points_r2SCAN_GPa": 179, "structure_r2SCAN": {"cell_ang": [[2.252, 2.252, 0.0], [0.0, 2.252, 2.252], [2.252, 0.0, 2.252]], "atoms_ang": ["Ga 0.000 0.000 0.000", "N 1.126 1.126 1.126"]}}, "path_r2SCAN": {"columns": ["strain_percent", "stress_GPa", "energy_meV_per_atom", "volume_change_percent", "strain_along_x_percent", "strain_along_y_percent", "the_Ga–N_bond_that_stretches_most_ang", "gap_eV"], "rows": ["0.0 | 0.0 | 0.0 | 0.0 | 0.0 | 0.0 | 1.95 | 2.13", "1.0 | 1.83 | 0.6 | 0.3 | -0.3 | -0.3 | 1.953 | 2.08", "2.5 | 4.7 | 4.0 | 0.8 | -0.8 | -0.8 | 1.956 | 2.02", "5.0 | 9.96 | 16.6 | 1.6 | -1.6 | -1.6 | 1.963 | 1.89", "7.5 | 15.7 | 38.5 | 2.6 | -2.3 | -2.3 | 1.971 | 1.74", "10.0 | 21.8 | 69.9 | 3.6 | -3.0 | -3.0 | 1.981 | 1.57", "12.5 | 28.1 | 111.4 | 4.7 | -3.5 | -3.5 | 1.992 | 1.37", "15.0 | 34.5 | 163.0 | 6.0 | -4.0 | -4.0 | 2.004 | 1.14", "17.5 | 40.8 | 224.5 | 7.4 | -4.4 | -4.4 | 2.017 | 0.89", "20.0 | 47.0 | 295.9 | 9.0 | -4.7 | -4.7 | 2.032 | 0.62", "22.5 | 52.7 | 376.3 | 10.7 | -5.0 | -5.0 | 2.048 | 0.31", "25.0 | 58.1 | 465.4 | 12.5 | -5.1 | -5.1 | 2.065 | 0.0", "27.5 | 62.7 | 562.1 | 14.4 | -5.3 | -5.3 | 2.083 | 0.0", "30.0 | 66.8 | 665.7 | 16.5 | -5.3 | -5.3 | 2.101 | 0.0", "32.5 | 70.2 | 775.2 | 18.6 | -5.4 | -5.4 | 2.12 | 0.0", "35.0 | 72.8 | 889.3 | 20.8 | -5.4 | -5.4 | 2.14 | 0.0", "37.5 | 74.7 | 1006.7 | 23.2 | -5.3 | -5.3 | 2.161 | 0.0", "40.0 | 75.7 | 1127.0 | 25.7 | -5.3 | -5.3 | 2.182 | 0.0", "42.5 | 76.0 | 1248.6 | 27.9 | -5.3 | -5.3 | 2.203 | 0.0", "45.0 | 75.1 | 1369.6 | 30.2 | -5.2 | -5.2 | 2.224 | 0.0", "47.5 | 73.6 | 1488.4 | 32.0 | -5.4 | -5.4 | 2.242 | 0.0"]}, "tests_of_stability_r2SCAN": {"columns": ["strain_percent", "lowest_phonon", "stiffness_of_the_softest_long_wave_GPa"], "rows": ["25.0 | 3.16 THz at q = (0, 0.5, -0.5) | 7.1", "32.5 | 2.16 THz at q = (0, 1, 0) | 1.2", "35.0 | 5.91i THz at q = (0, 1, 0) | -3.7", "37.5 | 8.72i THz at q = (0, 1, 0) | -16.6"]}, "path_PBEsol_strain_percent_and_stress_GPa": "0.0 -0.01; 1.0 1.71; 2.5 4.44; 5.0 9.42; 7.5 14.8; 10.0 20.6; 12.5 26.5; 15.0 32.6; 17.5 38.6; 20.0 44.4; 22.5 49.8; 25.0 54.7; 27.5 59.0; 30.0 62.7; 32.5 65.8; 35.0 68.2; 37.5 69.7; 40.0 70.2; 42.5 69.6; 45.0 68.5", "path_RPBE_strain_percent_and_stress_GPa": "0.0 -0.01; 1.0 1.63; 2.5 4.23; 5.0 8.89; 7.5 13.9; 10.0 19.1; 12.5 24.5; 15.0 29.8; 17.5 35.0; 20.0 39.9; 22.5 44.4; 25.0 48.4; 27.5 51.8; 30.0 54.7; 32.5 57.0; 35.0 58.6; 37.5 59.6; 40.0 59.9; 42.5 59.4; 45.0 58.3", "at_the_highest_stress_r2SCAN": {"space_group": "I-4m2 (119)", "stresses_xx_yy_zz_yz_xz_xy_GPa_tension_positive": [-0.01, -0.01, 76.0, 0.0, 0.0, 0.0], "bonds_in_the_cell_with_their_lengths_unstrained_and_here_ang": ["4 Ga–N: 1.95 to 2.20"], "structure": {"cell_ang": [[2.134, 2.134, 0.0], [0.0, 2.134, 3.209], [2.134, 0.0, 3.209]], "atoms_ang": ["Ga 0.000 0.000 0.000", "N 1.067 1.067 1.605"]}}, "gaps_there_on_HSE06's_mesh_eV": {"HSE06": 0.0, "r2SCAN": 0.0}, "run_times": ["r²SCAN relaxation of the crystal, in VASP (2 atoms): 125 s on 16 vCPUs (AMD EPYC).", "r²SCAN relaxations along the path, in VASP (2 atoms): 1,162 s on 16 vCPUs (Intel Xeon).", "r²SCAN single point at the peak, and a trial of moments, in VASP (2 atoms): 280 s on 16 vCPUs (Intel Xeon).", "HSE06 single point at the peak, in VASP (2 atoms): 347 s on 32 vCPUs (AMD EPYC).", "r²SCAN single point at the peak, in VASP (2 atoms): 16 s on 16 vCPUs (Intel Xeon).", "r²SCAN phonons and stiffness of the unstrained crystal, in VASP (32 atoms): 3,163 s on 32 vCPUs (AMD EPYC).", "r²SCAN phonons and stiffness of the strained crystal, in VASP, 4 runs (32 atoms): 3,033 to 5,204 s each on 32 vCPUs (AMD EPYC, Intel Xeon).", "PBEsol relaxation of the crystal, in VASP (2 atoms): 15 s on 16 vCPUs (AMD EPYC).", "PBEsol relaxations along the path, in VASP (2 atoms): 285 s on 16 vCPUs (AMD EPYC).", "RPBE relaxation of the crystal, in VASP (2 atoms): 27 s on 16 vCPUs (Intel Xeon).", "RPBE relaxations along the path, in VASP (2 atoms): 418 s on 16 vCPUs (AMD EPYC)."]}